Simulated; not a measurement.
{"reaction": "Al(CH3CH(CH3)O)(CH3)2 + HCOOH → Al(CH3CH(CH3)O)(HCOO)(CH3) + CH4", "what": "Protolysis in the gas: the HCOO of HCOOH takes the place of CH3 on Al, and that leaves with its H.", "abbreviations": {"CH3CH(CH3)O": "isopropoxide", "HCOO": "formate"}, "about": "One reaction of two uncharged molecules in the gas. The first is a precursor for atomic layer or chemical vapour deposition, a fragment of one or the product of its earlier exchanges, and the other a co-reactant, etchant, by-product or radical that it may meet. Such reactions run where doses overlap, and are only analogues of those on a surface. The reaction was listed by rule, so the same pair may react faster in another way, and its molecules may never have been made. Each is taken as a monomer, though some, such as BH3 and many of Al's, dimerise. Formulas show which atoms are joined, and no multiple bonds.", "method": {"program": "PySCF 2.15.1, in Gaussian basis sets with density fitting. Elements beyond Kr have scalar-relativistic core potentials, and lighter ones no relativity.", "search": "The learned potential OrbMol-v2 searched each molecule's shapes, conformers and spins. It sought the path from random guesses with the bonds half made, and by drawing the free molecules together, and followed each saddle down on both sides. Isomers of one complex are taken to interconvert freely.", "structures": "The lowest few forms of each molecule and the lowest path's saddles were relaxed in ωB97X-D3(BJ), in def2-TZVP with def2-SVP on C and H. So were that path's intermediates, and the reactants' complex and the deepest one where the potential binds them by over 34 kJ/mol, in one whole spin. That functional also gave the harmonic vibrations (by finite differences), the dipoles, the Mayer bond orders and the Hirshfeld charges, whose free atoms are spherical, spin-restricted Hartree–Fock ones.", "energies": "Single points on those structures in def2-TZVPD, with no counterpoise correction. ωB97M-V is the main method, and each molecule has the spin that is lowest in it. Open shells are unrestricted, and so is a singlet saddle, pair's complex or molecule with a partly filled d shell, where ωB97X-D3(BJ) finds that lower. Those states were tested for stability only in that functional, from which the others start. The d⁰ molecules of Cr, Ru and Os were tested too, unless a doubt says otherwise, but are taken as open shells only where all four functionals prefer that by 8 kJ/mol or more, since exact exchange favours it. Other singlet molecules are restricted and untested. r²SCAN has no exact exchange, and usually puts barriers too low. Spin–orbit coupling is left out, but for the levels of free O, OH and halogen atoms, which are from separate first-order PBE0 runs in our DFT code.", "CCSD(T)": "On restricted Hartree–Fock orbitals with a frozen core, in def2-TZVPP, plus MP2's change on going to def2-QZVPP. It isn't extrapolated to a complete basis. Transition metals' outer s and p shells, and the d shells of Ga to Br and In to I, are correlated in these valence bases with no counterpoise correction, which overbinds their saddles and complexes (by up to 26 kJ/mol, or 39%, in a few tests in MP2).", "thermal_terms": "Ideal gases at 1 bar, of rigid rotors with unscaled harmonic vibrations, each in one conformer. The entropy of modes under about 100 cm⁻¹ is damped by Grimme's formula. All the methods share these terms.", "rates": "Transition-state theory from the free reactants over each saddle, with Eckart's tunnelling. That is in series with their meeting, as hard spheres 5 Å across, and with the products' parting, by detailed balance with such a meeting (or for a single product, with its falling apart at kT/h). They're forward rates, in the limit of high pressure, with any complex in a steady state. An error of 10 kJ/mol changes one eightfold at 300 °C. The shared entropies' error can be tenfold too, and isn't in the spread."}, "known_errors": ["Against measurements on small molecules, ωB97M-V missed three of our five marks. Its reaction enthalpies are off by 7 kJ/mol on average (8%) in 27 cases with no transition metal, which passed, and by 20 (24%) in 14 with one, which missed. Its 16 rates of abstraction are off threefold on average, which passed. Its 12 other rates are off twentyfold, and their changes between like cases by 106%, which missed. The worst are its only two of transition metals: Ti(NMe2)4 with NH3 is ten million times too slow, for no known reason, and Fe(CO)4 with H2, which changes spin, 20,000 times too fast. Its 20 activation energies are off by 7 kJ/mol (42%), which missed. In that order CCSD(T), which lacks that Ti case, is off by 6%, 16%, elevenfold, eightfold and 21%. Four more cases have no calculated rate. Nearly all the rates are of silanes and germanes, and none is of Mo, W, Ru, Rh or Ir, nor of an exchange between centres, a silylation, an addition to an oxo or a transfer of O.", "In 47 random cases with a rate, most of them small, a separate search from other random starts gave one over ten times higher in 1 (2%), by 300,000 times, and over ten times lower in 2.", "DFT refines only the potential's lowest saddle for a stage, unless that fails. "], "molecules": {"Al(CH3CH(CH3)O)(CH3)2": {"spin": "singlet", "reacting_bonds": ["Al–C 1.95 Å, order 1.08"], "charges_e": ["Al +0.61"], "dipole_D": 0.99, "symmetry_number": 1}, "HCOOH": {"spin": "singlet", "reacting_bonds": ["H–O 0.97 Å, order 0.95"], "dipole_D": 1.52, "symmetry_number": 1}, "Al(CH3CH(CH3)O)(HCOO)(CH3)": {"spin": "singlet", "reacting_bonds": ["Al–O 1.93 Å, order 0.60; summed over that group's 2 donor atoms, 1.20"], "charges_e": ["Al +0.59"], "dipole_D": 2.13, "symmetry_number": 1}, "CH4": {"spin": "singlet", "reacting_bonds": ["H–C 1.10 Å, order 1.00"], "dipole_D": 0.0, "symmetry_number": 12}}, "reaction_enthalpy_at_298_K_kJ_mol": {"ωB97M-V": -203.4, "PW6B95-D3(BJ)": -206.9, "PBE0-D3(BJ)": -197.3, "r²SCAN-D4": -208.7, "CCSD(T)": -207.1, "range": "11.4 kJ/mol, 6% of their mean size", "signs": "agree"}, "of_which_zero_point_kJ_mol": 1.4, "reaction_entropy_at_298_K_J_mol_K": -55.5, "ωB97M-V_reaction_free_energy_at_1_bar_kJ_mol": {"100 °C": -182.9, "200 °C": -177.5, "300 °C": -172.2, "400 °C": -166.8}, "paths": [{"whole_spin": "singlet", "tries": 208, "path": "The lowest found. A lower one may exist.", "stages": [{"saddle_between": "the reactants' complex and the products' complex, by descents on the potential, whose saddle is like this one", "imaginary_mode_cm-1": "854i", "enthalpy_over_the_free_reactants_at_298_K_kJ_mol": {"ωB97M-V": -65.8, "PW6B95-D3(BJ)": -65.0, "PBE0-D3(BJ)": -74.4, "r²SCAN-D4": -84.8, "range": "19.8 kJ/mol, 27% of their mean size", "signs": "agree"}, "of_which_zero_point_kJ_mol": -2.0, "entropy_at_298_K_J_mol_K": -202.7, "parting": ["Al–C 2.08 Å, order 0.72", "H–O 1.16 Å, order 0.55"], "forming": ["Al–O 1.90 Å, order 0.61; summed over that group's 2 donor atoms, 0.63", "H–C 1.50 Å, order 0.38"], "charge_on_the_first_reactants_atoms_e": -0.06, "structure_Å": "Al 0.00 0.00 0.00; C -0.71 -0.97 -1.70; H -1.40 -0.31 -2.24; H 0.31 -0.75 -2.08; H -0.87 -2.00 -2.06; C 0.09 1.90 -0.40; H 0.82 2.11 -1.19; H 0.38 2.48 0.49; H -0.89 2.30 -0.74; C 2.90 -1.94 2.06; H 3.07 -2.86 2.66; H 3.72 -1.83 1.34; H 2.91 -1.08 2.74; C 1.57 -2.01 1.32; H 0.76 -2.14 2.07; C 1.51 -3.20 0.36; H 1.68 -4.15 0.90; H 0.53 -3.26 -0.14; H 2.29 -3.09 -0.41; O 1.37 -0.80 0.62; O -1.34 -0.27 1.33; C -2.10 -1.26 1.25; H -2.79 -1.47 2.08; O -2.14 -2.05 0.25; H -1.43 -1.59 -0.54"}], "lowest_complexes_found": [{"what": "the reactants' complex", "enthalpy_over_the_free_reactants_at_298_K_kJ_mol": {"ωB97M-V": -74.0, "PW6B95-D3(BJ)": -72.1, "PBE0-D3(BJ)": -74.5, "r²SCAN-D4": -79.7, "range": "7.6 kJ/mol, 10% of their mean size", "signs": "agree"}, "entropy_at_298_K_J_mol_K": -189.8, "parting": ["Al–C 2.00 Å, order 0.95", "H–O 0.99 Å, order 0.88"], "forming": ["Al–O 2.00 Å, order 0.45", "H–C 1.95 Å, order 0.12"], "charge_on_the_first_reactants_atoms_e": -0.23}]}], "rates": {"°C": [100, 200, 300, 400], "log10_rate_constant_cm3_per_molecule_and_s": {"ωB97M-V": [-9.4, -9.7, -10.6, -11.3], "PW6B95-D3(BJ)": [-9.4, -9.8, -10.7, -11.4], "PBE0-D3(BJ)": [-9.4, -9.4, -9.9, -10.7], "r²SCAN-D4": [-9.4, -9.4, -9.5, -10.0], "range": [0.0, 0.4, 1.2, 1.4]}, "ωB97M-V_log10_chance_per_collision": [0.0, -0.4, -1.3, -2.1], "ωB97M-V_limited_at_300_°C_by": "a saddle", "ωB97M-V_tunnelling_factor_at_the_highest_saddle": [1.0, 1.0, 1.0, 1.0]}, "doubts": ["Some of these results are doubtful; see the notes after them."], "notes_on_the_results": {"doubts": ["Its highest saddle lies below the free reactants in electronic energy, where transition-state theory overstates the rate. No barrier was sought on the way into the complex before it."]}, "run_times": ["search over shapes, conformers and spins, with the learned potential OrbMol-v2, 4 runs (5 to 20 atoms): 9 to 70 s each on 4 vCPUs (AMD EPYC, Intel Xeon).", "ωB97X-D3(BJ) relaxations and vibrations, and single points in four functionals, in PySCF, 2 runs (20 atoms): 726 to 1,469 s each on 8 vCPUs (AMD EPYC).", "ωB97X-D3(BJ) relaxations and vibrations, and single points in four functionals, in PySCF, 2 runs (5 atoms): 15 to 63 s each on 4 vCPUs (AMD EPYC).", "search for a reaction's path, with the learned potential OrbMol-v2, 2 runs (25 atoms): 1,299 to 1,468 s each on 16 vCPUs (AMD EPYC).", "ωB97X-D3(BJ) saddle search and vibrations, and single points in four functionals, in PySCF (25 atoms): 2,527 s on 8 vCPUs (AMD EPYC).", "ωB97X-D3(BJ) relaxation of a complex, its vibrations, and single points in four functionals, in PySCF (25 atoms): 2,675 s on 8 vCPUs (AMD EPYC).", "CCSD(T) in a triple-zeta basis, and MP2 in that and a quadruple-zeta one, in PySCF (20 atoms): 2,099 s on 16 vCPUs (Intel Xeon).", "CCSD(T) in a triple-zeta basis, and MP2 in that and a quadruple-zeta one, in PySCF, 2 runs (5 atoms): 7 to 26 s each on 4 vCPUs (AMD EPYC).", "CCSD(T) in a triple-zeta basis, and MP2 in that and a quadruple-zeta one, in PySCF (20 atoms): 4,381 s on 32 vCPUs (Intel Xeon)."]}